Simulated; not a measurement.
{"reaction": "Ru(C2H5)Cp(CO) + Si(CH3)(OSiH3)3 → Ru(Si(OSiH3)3)(C2H5)(CH3)Cp(CO)", "site": "Si(CH3)(OSiH3)3 stands for a methyl. The surface is a low-k SiOCH.", "fragment": "Ru(C2H5)Cp(CO) is a fragment of the precursor Ru(C2H5)Cp(CO)2, and the cost of making it is left out.", "what": "Oxidative addition. It breaks Si–C, and makes Ru–Si and Ru–C.", "abbreviations": {"Cp": "cyclopentadienyl, C5H5"}, "about": "In area-selective deposition, unwanted growth often starts at a few sites or flaws of the surface that should stay bare. This is one first reaction at such a site, of a precursor, a fragment of one, an inhibitor, a co-reactant or a by-product. The second reactant is a small molecule that stands for one site of a surface, and its other groups only cap the bonds that would go on into the solid. It's free in the gas, so it lacks the solid's stiffness, crowding and neighbouring sites, and a cap that bends round and binds can set a value or a trend. Each molecule is taken as a monomer, though some dimerise, as many of Al's do. The entropies and rates are those of two free molecules, so they don't give a chance of sticking to a surface. The reaction was listed by rule, so the same pair may react faster in another way, and its molecules may never have been made. A complex may be held by a cap, and needn't be the lowest. Formulas show which atoms were joined at the start, and no multiple bonds.", "method": {"program": "PySCF 2.15.1, in Gaussian basis sets with density fitting. Elements beyond Kr have scalar-relativistic core potentials, and lighter ones no relativity.", "search": "The learned potential OrbMol-v2 searched each molecule's shapes, conformers and spins. It sought the path from random guesses with the bonds half made, and by drawing the free molecules together, and followed each saddle down on both sides. Isomers of one complex are taken to interconvert freely.", "structures": "The lowest few forms of each molecule and the lowest path's saddles were relaxed in ωB97X-D3(BJ), in def2-TZVP with def2-SVP on C and H. So were that path's intermediates, and the reactants' complex and the deepest one where the potential binds them by over 34 kJ/mol, in one whole spin. That functional also gave the harmonic vibrations (by finite differences), the dipoles, the Mayer bond orders and the Hirshfeld charges, whose free atoms are spherical, spin-restricted Hartree–Fock ones.", "energies": "Single points on those structures in def2-TZVPD, with no counterpoise correction. ωB97M-V is the main method, and each molecule has the spin that is lowest in it. Open shells are unrestricted, and so is a singlet saddle, pair's complex or molecule with a partly filled d shell, where ωB97X-D3(BJ) finds that lower. Those states were tested for stability only in that functional, from which the others start. The d⁰ molecules of Cr, Ru and Os were tested too, unless a doubt says otherwise, but are taken as open shells only where all four functionals prefer that by 8 kJ/mol or more, since exact exchange favours it. Other singlet molecules are restricted and untested. r²SCAN has no exact exchange, and usually puts barriers too low. Spin–orbit coupling is left out, but for the levels of free O, OH and halogen atoms, which are from separate first-order PBE0 runs in our DFT code.", "thermal_terms": "Ideal gases at 1 bar, of rigid rotors with unscaled harmonic vibrations, each in one conformer. The entropy of modes under about 100 cm⁻¹ is damped by Grimme's formula. All the methods share these terms.", "rates": "Transition-state theory from the free reactants over each saddle, with Eckart's tunnelling. That is in series with their meeting, as hard spheres 5 Å across, and with the products' parting, by detailed balance with such a meeting (or for a single product, with its falling apart at kT/h). They're forward rates, in the limit of high pressure, with any complex in a steady state. An error of 10 kJ/mol changes one eightfold at 300 °C. The shared entropies' error can be tenfold too, and isn't in the spread."}, "known_errors": ["Against measurements on small molecules, ωB97M-V missed three of our five marks. Its reaction enthalpies are off by 7 kJ/mol on average (8%) in 27 cases with no transition metal, which passed, and by 20 (24%) in 14 with one, which missed. Its 16 rates of abstraction are off threefold on average, which passed. Its 12 other rates are off twentyfold, and their changes between like cases by 106%, which missed. The worst are its only two of transition metals: Ti(NMe2)4 with NH3 is ten million times too slow, for no known reason, and Fe(CO)4 with H2, which changes spin, 20,000 times too fast. Its 20 activation energies are off by 7 kJ/mol (42%), which missed. In that order CCSD(T), which lacks that Ti case, is off by 6%, 16%, elevenfold, eightfold and 21%. Four more cases have no calculated rate. Nearly all the rates are of silanes and germanes, and none is of Mo, W, Ru, Rh or Ir, nor of an exchange between centres, a silylation, an addition to an oxo or a transfer of O.", "In 47 random cases with a rate, most of them small, a separate search from other random starts gave one over ten times higher in 1 (2%), by 300,000 times, and over ten times lower in 2.", "DFT refines only the potential's lowest saddle for a stage, unless that fails. ", "No site's model was checked against a measurement on a surface. So a small difference between two sites may be chance."], "molecules": {"Ru(C2H5)Cp(CO)": {"spin": "singlet", "charges_e": ["Ru +0.29"], "dipole_D": 2.5, "symmetry_number": 1}, "Si(CH3)(OSiH3)3": {"spin": "singlet", "reacting_bonds": ["Si–C 1.84 Å, order 1.22"], "charges_e": ["Si +0.57"], "dipole_D": 0.15, "symmetry_number": 3}, "Ru(Si(OSiH3)3)(C2H5)(CH3)Cp(CO)": {"spin": "singlet", "reacting_bonds": ["Ru–Si 2.34 Å, order 0.80", "Ru–C 2.16 Å, order 0.86"], "charges_e": ["Ru +0.35"], "dipole_D": 3.56, "symmetry_number": 1}}, "the_parted_bond_in_the_product": "Si–C 2.60 Å, order 0.13", "reaction_enthalpy_at_298_K_kJ_mol": {"ωB97M-V": 3.4, "PW6B95-D3(BJ)": 7.1, "PBE0-D3(BJ)": 2.9, "r²SCAN-D4": 0.3, "range": "6.8 kJ/mol, of values near zero", "signs": "too near zero to tell"}, "of_which_zero_point_kJ_mol": 13.3, "reaction_entropy_at_298_K_J_mol_K": -214.0, "ωB97M-V_reaction_free_energy_at_1_bar_kJ_mol": {"100 °C": 83.6, "200 °C": 105.3, "300 °C": 126.8, "400 °C": 148.2}, "paths": [{"whole_spin": "singlet", "tries": 248, "path": "The lowest found. A lower one may exist.", "stages": [{"saddle_between": "the reactants' complex and the product, by descents on the potential, whose saddle is like this one", "imaginary_mode_cm-1": "156i", "enthalpy_over_the_free_reactants_at_298_K_kJ_mol": {"ωB97M-V": 64.0, "PW6B95-D3(BJ)": 62.0, "PBE0-D3(BJ)": 63.3, "r²SCAN-D4": 63.9, "range": "2.0 kJ/mol, 3% of their mean size", "signs": "agree"}, "of_which_zero_point_kJ_mol": 9.1, "entropy_at_298_K_J_mol_K": -222.8, "parting": ["Si–C 1.91 Å, order 0.94"], "forming": ["Ru–Si 2.69 Å, order 0.35", "Ru–C 2.38 Å, order 0.32"], "other_bonds_between_the_two": ["Ru–H 1.98 Å, order 0.16"], "charge_on_the_first_reactants_atoms_e": 0.17, "structure_Å": "Ru 0.00 0.00 0.00; C 0.69 -1.69 -1.12; H 1.78 -1.75 -0.97; H 0.27 -2.62 -0.69; C 0.39 -1.65 -2.62; H -0.70 -1.60 -2.82; H 0.85 -0.78 -3.11; H 0.77 -2.55 -3.13; C 1.65 1.52 0.29; H 2.53 1.35 0.91; C 1.53 1.23 -1.09; H 2.30 0.77 -1.71; C 0.20 1.54 -1.50; H -0.20 1.45 -2.51; C -0.48 2.11 -0.36; H -1.51 2.47 -0.35; C 0.40 2.08 0.75; H 0.19 2.46 1.75; C -1.65 -0.74 -0.37; O -2.68 -1.18 -0.67; C 0.35 -1.40 1.89; H -0.06 -2.41 1.81; H 1.01 -1.30 2.77; H 1.09 -1.28 1.06; Si -1.03 -0.21 2.47; O -0.21 0.62 3.65; Si -0.74 1.87 4.57; H -2.09 1.60 5.13; H -0.79 3.13 3.78; H 0.23 2.05 5.68; O -2.17 0.93 2.07; Si -3.73 1.10 1.62; H -4.45 -0.20 1.62; H -3.78 1.67 0.25; H -4.40 2.04 2.56; O -1.99 -1.38 3.12; Si -3.23 -1.51 4.18; H -3.97 -0.22 4.31; H -2.71 -1.88 5.52; H -4.17 -2.56 3.71"}]}], "rates": {"°C": [100, 200, 300, 400], "log10_rate_constant_cm3_per_molecule_and_s": {"ωB97M-V": [-27.0, -25.0, -23.6, -22.6], "PW6B95-D3(BJ)": [-26.7, -24.7, -23.4, -22.4], "PBE0-D3(BJ)": [-26.9, -24.9, -23.5, -22.5], "r²SCAN-D4": [-27.0, -24.9, -23.6, -22.6], "range": [0.3, 0.3, 0.2, 0.2]}, "ωB97M-V_log10_chance_per_collision": [-17.4, -15.3, -14.0, -13.0], "ωB97M-V_limited_at_300_°C_by": "a saddle", "ωB97M-V_tunnelling_factor_at_the_highest_saddle": [1.0, 1.0, 1.0, 1.0]}, "doubts": ["Some of these results are doubtful; see the notes after them."], "notes_on_the_results": {"doubts": ["On the potential the singlet saddle's descent towards the reactants stops in a strained form, about 20 kJ/mol over them. The way between the two wasn't sought, so the barrier may be higher."]}, "run_times": ["search over shapes, conformers and spins, with the learned potential OrbMol-v2, 2 runs (20 atoms): 109 to 138 s each on 4 vCPUs (AMD EPYC).", "ωB97X-D3(BJ) relaxations and vibrations, and single points in four functionals, in PySCF (20 atoms): 1,433 s on 8 vCPUs (AMD EPYC).", "ωB97X-D3(BJ) relaxations and vibrations, and single points in four functionals, in PySCF (20 atoms): 697 s on 16 vCPUs (AMD EPYC).", "search over shapes, conformers and spins, with the learned potential OrbMol-v2 (40 atoms): 691 s on 16 vCPUs (AMD EPYC).", "ωB97X-D3(BJ) relaxations and vibrations, and single points in four functionals, in PySCF (40 atoms): 26,183 s on 32 vCPUs (AMD EPYC).", "search for a reaction's path, with the learned potential OrbMol-v2, 2 runs (40 atoms): 3,504 to 4,523 s each on 16 vCPUs (AMD EPYC).", "ωB97X-D3(BJ) saddle search and vibrations, and single points in four functionals, in PySCF (40 atoms): 13,425 s on 32 vCPUs (AMD EPYC)."]}